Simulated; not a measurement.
{"series": "Adsorption of the chlorosilanes on bare α-quartz SiO₂(0001), closed by siloxane bridges, beyond DFT", "what_changes": "the number of Cl", "about": "These values are gathered from the members' own records, and the series may have further members that aren't given here. A pair of members is compared in the methods that have both. The methods disagree on it if two put it in opposite orders, each by more than any stated margin, and it's otherwise too close to tell if one is within that margin. Signs are counted likewise. A percentage is null where the mean size is within the margin. Agreement between methods doesn't show that they're right.", "quantities": [{"quantity": "adsorption energy, in eV", "methods_and_checks": ["Plane-wave PAW DFT, with one adsorbate in a periodic slab's cell. A learned potential proposed the poses, r²SCAN+rVV10 relaxed the best, and the other functionals took its lowest structure, which they relaxed again on metals and left as it was elsewhere, so another form may be lower in them. Each value is for the lowest structure found in which the adsorbate stays whole, counted from the clean slab and the free adsorbate, and is negative for binding. A member that reacted in every start, or in effect in its lowest structure, is missing. Reactions weren't searched for and no barrier was calculated, so a member with no remark on a lower product may be only metastable too. Members can also differ in their cell, as each one's coverage shows, and unlike surfaces in their slab's thickness and in how fully they're ended. The methods beyond DFT are single points on r²SCAN+rVV10's structures. The RPA takes the whole slab and PBEsol's orbitals, and rSE adds renormalised single excitations. A CCSD(T)-corrected value is RPA+rSE's on the slab, or failing that r²SCAN+rVV10's, plus CCSD(T)'s difference from it on a capped cluster."], "members": [{"member": "SiH4", "note": "0.7 per nm²; no bond to the surface; in r²SCAN+rVV10 its class is unchecked against measurements; in CCSD(T) its class is unchecked against measurements", "CCSD(T)-corrected": -0.15, "RPA+rSE": -0.16, "RPA": -0.12, "r²SCAN+rVV10": -0.17, "rev-vdW-DF2": -0.17, "RPBE-D3": -0.19, "HSE06-D3": -0.24, "ωB97M-V": -0.2}, {"member": "SiCl4", "note": "0.7 per nm²; no bond to the surface; in r²SCAN+rVV10 its class is unchecked against measurements; in CCSD(T) its class is unchecked against measurements", "CCSD(T)-corrected": -0.3, "RPA+rSE": -0.31, "RPA": -0.25, "r²SCAN+rVV10": -0.34, "rev-vdW-DF2": -0.3, "RPBE-D3": -0.36, "HSE06-D3": -0.46, "ωB97M-V": -0.38}], "agreement": {"margin": 0.05, "all methods": {"on_each_member's_sign": {"agree": 2, "disagree": 0}, "on_each_pair's_order": {"agree": 1, "disagree": 0}}, "RPA+rSE against CCSD(T)-corrected": {"on_each_member's_sign": {"agree": 2, "disagree": 0}, "on_each_pair's_order": {"agree": 1, "disagree": 0}, "mean_difference": -0.01, "mean_absolute_difference_as_percent_of_the_mean_size": 4.4, "mean_absolute_difference_in_changes_between_members_as_percent_of_their_mean_size": 0.0}, "RPA against CCSD(T)-corrected": {"on_each_member's_sign": {"agree": 2, "disagree": 0}, "on_each_pair's_order": {"agree": 1, "disagree": 0}, "mean_difference": 0.04, "mean_absolute_difference_as_percent_of_the_mean_size": 17.8, "mean_absolute_difference_in_changes_between_members_as_percent_of_their_mean_size": 13.3}, "r²SCAN+rVV10 against CCSD(T)-corrected": {"on_each_member's_sign": {"agree": 2, "disagree": 0}, "on_each_pair's_order": {"agree": 1, "disagree": 0}, "mean_difference": -0.03, "mean_absolute_difference_as_percent_of_the_mean_size": 13.3, "mean_absolute_difference_in_changes_between_members_as_percent_of_their_mean_size": 13.3}, "rev-vdW-DF2 against CCSD(T)-corrected": {"on_each_member's_sign": {"agree": 2, "disagree": 0}, "on_each_pair's_order": {"agree": 1, "disagree": 0}, "mean_difference": -0.01, "mean_absolute_difference_as_percent_of_the_mean_size": 4.4, "mean_absolute_difference_in_changes_between_members_as_percent_of_their_mean_size": 13.3}, "RPBE-D3 against CCSD(T)-corrected": {"on_each_member's_sign": {"agree": 2, "disagree": 0}, "on_each_pair's_order": {"agree": 1, "disagree": 0}, "mean_difference": -0.05, "mean_absolute_difference_as_percent_of_the_mean_size": 22.2, "mean_absolute_difference_in_changes_between_members_as_percent_of_their_mean_size": 13.3}, "HSE06-D3 against CCSD(T)-corrected": {"on_each_member's_sign": {"agree": 2, "disagree": 0}, "on_each_pair's_order": {"agree": 1, "disagree": 0}, "mean_difference": -0.125, "mean_absolute_difference_as_percent_of_the_mean_size": 55.6, "mean_absolute_difference_in_changes_between_members_as_percent_of_their_mean_size": 46.7}, "ωB97M-V against CCSD(T)-corrected": {"on_each_member's_sign": {"agree": 2, "disagree": 0}, "on_each_pair's_order": {"agree": 1, "disagree": 0}, "mean_difference": -0.065, "mean_absolute_difference_as_percent_of_the_mean_size": 28.9, "mean_absolute_difference_in_changes_between_members_as_percent_of_their_mean_size": 20.0}}}]}